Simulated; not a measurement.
{"film": "amorphous In–Al–Zn oxide (In:Al:Zn = 3:1:2)", "defect": "an oxygen vacancy", "series": "Oxygen vacancies in amorphous In–Al–Zn oxide (In:Al:Zn = 3:1:2), from site to site", "method": "Plane-wave PAW DFT in our DFT code, at the one k-point (¼, ¼, ¼) and at the film's own fixed lattice. r²SCAN found the structures, with the middle of a smooth cutoff at 330 eV in the searches and then at 540 eV. HSE06, DD-PBE0 and HISS are single points at those structures, at 510 eV. DD-PBE0 has 1/ε∞ = 0.274 of exact exchange, by the film's calculated ε∞, and HISS is a double range-separated hybrid. An even number of electrons was relaxed without spin, and then tested for a lower magnetic state in r²SCAN, but in the hybrids only at saddles with a narrow gap. \"HSE06, relaxed\" is no single point, but has each structure converged again in HSE06. At each charge DFT relaxed starting structures about the site, and for a full shell that stayed there a learned potential proposed more. The lowest form at the site was taken, which needn't be the lowest in the cell. Where hops were searched, it then settled, step by step, into any lower minimum that it reaches with its electrons kept, either over less than 0.2 eV or, if that minimum is no hop away, by a way no higher than its lowest hop. Values are for the settled form unless they say otherwise. A vacancy lies at that O site of the perfect film which is left over when all O are matched to those by the least movement, so it can move while trapped electrons stay on some of the same metals. An ionised one often settles at another site, and its main level then includes that move. Annealing, which wasn't done, would let an ionised one find lower sites and the glass close up further about it, and so raise its levels. Where no other start held two electrons, some moved metals or an O by 1 to 3 Å to make room for them, and how fast such a form arises is unknown. A hop moves an O or H by over 1.5 Å to another site, or changes what an H is bonded to. It keeps any trapped electrons at every minimum and saddle on its way, and in r²SCAN has a barrier back of at least 0.15 eV. Its barrier is r²SCAN's highest saddle over the start, with no zero-point energy or correction for images. Where it has several, those within 0.1 eV of that one were tested too, and some lower ones, as where its prefactor is large. Its rate adds the waiting time over any of them that lengthens the wait by a quarter or more in some method. An untested one may still be the slowest. A rate is along that one way, and counts no time in any minimum but the start. A hop's end may fall further. A single hop may be undone, so these aren't the activation energies of diffusion. Climbing-image nudged elastic bands (NEBs) ran towards the likeliest neighbouring minima. A saddle was sought at each hump, and any that converged was relaxed down both sides, until saddles, or NEBs with no hump, joined the two ends, or a few rounds had run. The lowest hops found are given, with each sort of end in turn. Rates are from harmonic transition-state theory with quantum modes and no thermal expansion, times Skodje and Truhlar's tunnelling factor for a parabolic barrier. A prefactor is one saddle's rate divided by exp(−barrier/kT), so it includes the zero-point energy, which the barrier leaves out. Every method's rate has r²SCAN's prefactor, in which any other mode within 15 cm⁻¹ of zero counts as 15. The modes are the whole cell's, at the lower cutoff. Structures and charges are r²SCAN's. A metal counts as bonded to O and to H within 2.65 and 2.45 Å for In, 2.35 and 2.2 Å for Al and 2.5 and 2.25 Å for Zn. A bond to O is broken or made if it passes that by 0.15 Å on both sides. Coordinates are in Å from the O, the vacant site, the H or the middle of two H.", "film's_making": "The film is modelled by 6 cubic and periodic cells of 154 atoms, with no surface and no hydrogen of their own. They're fully oxidised (In at +3, Al at +3, Zn at +2), so no cation dopes them, and they have no carriers. A learned potential cooled each from a melt, at 30 K/ps from 1,900 to 700 K, at no pressure. Its cations began mixed at random, and cells so small can't show whether they would separate. r²SCAN relaxed the cells to zero pressure, though a cube keeps a shear stress, mostly of 1 to 2 GPa, and aged them: it put a vacancy (neutral, and +2) or a proton at each O, or a hydride beside each metal atom, relaxed, undid that and relaxed again, and kept forms that were over 0.04 eV lower with no O–O or metal–metal bond. A wider search can still find lower ones. A sputtered or ALD film isn't made so, and its structure may differ.", "known_errors": "A random sample of defects was repeated, across some tens of amorphous oxides of In or Sn with various other cations. At the same structures, 55 r²SCAN barriers differed in VASP by 0.04 eV (root mean square; 5% of their mean). Against the RPA at the same structures, 227 barriers differed by 14% of their mean in r²SCAN, 8% in HSE06, 7% in DD-PBE0 and 18% in HISS (root mean squares). On average r²SCAN's were 7% lower, and HISS's 7% higher. The following tests are of the same methods in amorphous In–Ga–Zn oxides, and not in this film. At 34 sites r²SCAN's search was repeated with twice the effort and another seed. Of their 50 lowest barriers, 37 stayed within 0.05 eV. The rest moved by a median of 24%, and three several-fold, mostly as the defect began in another form. At the full cutoff and with opposite finite differences, 12 hops' r²SCAN prefactors moved by 0.08 of a decade (root mean square; 20%), but the harmonic approximation itself wasn't tested. Converged again in cells eight times as large, in r²SCAN at the lower cutoff, 61 barriers moved by 0.10 eV (root mean square; 12% of their mean), and most where the defect rearranges the film widely. Nine more had saddles whose filled level lay over r²SCAN's conduction edge or within 0.3 eV of it, and at least four of those ionised. Even with their electrons kept at the defect, the nine fell by 25% on average (17% in HSE06 at those structures), and two by over 75%. ", "lab_check": "Nothing that this method gives for defects in this film has been checked against measurements. Against six measured amorphous oxides with Sn or Mg, HSE06's gaps were on average 31% too narrow, and HISS's and DD-PBE0's 12 and 15% off (root mean squares). What follows is of the same method in oxides of In, Ga and Zn alone. We found no measured barrier or rate that is known to be this defect's, so these values are unchecked. Models of films' anneals and transistors' drift that were built on like calculations have missed their tests against measurements.", "cell": {"atoms": "In33 Al11 Zn22 O88", "side_Å": 12.54, "film's_density_g/cm³": 5.88}, "site": "cell 2, site 118 (InAlZn), an O that was chosen at random, apart from its cell's others", "charges": [{"charge": "+2", "start": {"vacant_O_site_in_the_perfect_film": {"its_metals_(and_how_many_O_each_has)": "Al at 1.76 Å (4 O), Zn at 1.91 Å (4 O), In at 2.04 Å (5 O)", "Bader_charge_e": -1.43, "electron's_potential_energy_over_the_mean_at_O_eV": -0.2}}, "search": "13 relaxations at neighbouring places, 24 NEBs and 23 saddles", "hops": [{"hop": "the vacancy moves", "saddles_on_the_way": 4, "at_the_highest": "a rearrangement on the way", "film's_change": {"furthest_move": "O by 2.43 Å", "move_over_0.5_Å": "13 O and 2 Al", "bonds_broken": "9 In–O, 2 Al–O and 3 Zn–O", "bonds_made": "2 In–O, 3 Al–O and 4 Zn–O"}, "saddle": {"its_unstable_mode_moves_most": "O", "moving_O's_metals": "Zn at 1.86 Å (3 O), In at 2.10 Å (6 O), In at 2.51 Å (6 O)", "atoms_within_3.5_Å_of_the_moving_O_xyz": "O 0.00 0.00 0.00; Zn 1.80 0.08 -0.48; In -1.38 0.00 -1.58; Al -0.50 2.17 1.04; In -0.32 -1.14 2.21; O -0.28 1.08 2.43; O -1.52 2.29 -0.44; O 0.18 -1.12 -2.66; O -2.18 -1.71 1.38; O 2.82 0.91 0.94; O 1.79 -1.31 2.49; O 0.93 3.14 0.62; In 0.52 -2.97 -1.63; O -1.41 -3.05 -0.95", "imaginary_wavenumber_cm⁻¹": 136}, "end": {"metals_about_the_emptied_site": "In2AlZn"}, "end_over_the_start_eV": {"r²SCAN": 0.46, "HSE06": 0.37, "DD-PBE0": 0.36, "HISS": 0.28, "HSE06, relaxed": 0.36}, "barrier_eV": {"r²SCAN": 0.91, "HSE06": 1.0, "DD-PBE0": 1.03, "HISS": 1.12, "HSE06, relaxed": 1.0}, "barrier's_range_across_methods": {"eV": 0.22, "percent_of_their_mean": 21}, "zero-point_change_eV": -0.05, "rates": {"100 °C": {"prefactor_THz": 15.0, "log10_of_the_rate_per_second": {"r²SCAN": 0.9, "HSE06": -0.3, "DD-PBE0": -0.7, "HISS": -2.0, "HSE06, relaxed": -0.3}, "range_in_decades": 2.9}, "250 °C": {"prefactor_THz": 12.0, "log10_of_the_rate_per_second": {"r²SCAN": 4.3, "HSE06": 3.4, "DD-PBE0": 3.2, "HISS": 2.3, "HSE06, relaxed": 3.4}, "range_in_decades": 2.1}, "400 °C": {"prefactor_THz": 11.0, "log10_of_the_rate_per_second": {"r²SCAN": 6.2, "HSE06": 5.5, "DD-PBE0": 5.3, "HISS": 4.6, "HSE06, relaxed": 5.5}, "range_in_decades": 1.6}}}, {"hop": "the vacancy moves", "saddles_on_the_way": 4, "film's_change": {"furthest_move": "O by 2.77 Å", "move_over_0.5_Å": "9 O, 2 Zn and 1 Al", "bonds_broken": "7 In–O, 2 Al–O and 3 Zn–O", "bonds_made": "4 In–O, 3 Al–O and 3 Zn–O"}, "saddle": {"its_unstable_mode_moves_most": "O", "moving_O's_metals": "Zn at 1.85 Å (4 O), In at 2.01 Å (4 O), In at 2.25 Å (6 O)", "atoms_within_3.5_Å_of_the_moving_O_xyz": "O 0.00 0.00 0.00; Zn 1.50 -0.28 -1.05; In -0.93 -1.12 1.39; In -0.16 2.24 -0.07; O 0.31 1.12 -2.17; Al -1.43 0.53 -1.96; O -1.02 2.00 1.80; O -2.06 1.81 -0.94; O -0.53 -2.88 0.41; O -2.24 -1.08 -1.79; O 1.87 2.43 0.36; O 3.41 -0.63 0.01; Zn -2.78 1.31 1.61; O -0.35 -0.88 3.34; O -2.90 -0.69 1.79", "imaginary_wavenumber_cm⁻¹": 128}, "end": {"metals_about_the_emptied_site": "In2Zn2"}, "end_over_the_start_eV": {"r²SCAN": 0.05, "HSE06": -0.1, "DD-PBE0": -0.13, "HISS": -0.28, "HSE06, relaxed": -0.11}, "barrier_eV": {"r²SCAN": 1.34, "HSE06": 1.28, "DD-PBE0": 1.28, "HISS": 1.24, "HSE06, relaxed": 1.28}, "barrier's_range_across_methods": {"eV": 0.11, "percent_of_their_mean": 8}, "zero-point_change_eV": -0.01, "rates": {"100 °C": {"prefactor_THz": 9.8, "log10_of_the_rate_per_second": {"r²SCAN": -5.2, "HSE06": -4.3, "DD-PBE0": -4.3, "HISS": -3.7, "HSE06, relaxed": -4.3}, "range_in_decades": 1.4}, "250 °C": {"prefactor_THz": 9.2, "log10_of_the_rate_per_second": {"r²SCAN": 0.0, "HSE06": 0.6, "DD-PBE0": 0.6, "HISS": 1.0, "HSE06, relaxed": 0.6}, "range_in_decades": 1.0}, "400 °C": {"prefactor_THz": 9.0, "log10_of_the_rate_per_second": {"r²SCAN": 2.9, "HSE06": 3.4, "DD-PBE0": 3.4, "HISS": 3.7, "HSE06, relaxed": 3.4}, "range_in_decades": 0.8}}}, {"hop": "the vacancy moves", "saddles_on_the_way": 2, "at_the_highest": "a rearrangement on the way", "film's_change": {"furthest_move": "O by 2.33 Å", "move_over_0.5_Å": "10 O, 2 Zn and 1 Al", "bonds_broken": "5 In–O and 5 Zn–O", "bonds_made": "3 In–O and 4 Zn–O"}, "saddle": {"its_unstable_mode_moves_most": "O", "moving_O's_metals": "Al at 1.76 Å (4 O), Zn at 1.83 Å (4 O), Zn at 2.31 Å (4 O)", "atoms_within_3.5_Å_of_the_moving_O_xyz": "O 0.00 0.00 0.00; Al -0.87 0.57 1.42; Zn 0.81 -1.58 -0.42; Zn 1.73 1.40 0.62; O -2.36 0.99 0.50; O 0.07 2.04 1.66; In -2.35 -1.27 -0.79; O -0.75 2.47 -1.16; In 0.62 1.31 -2.52; O -0.77 -0.51 2.79; O 2.45 1.31 -1.14; O -0.80 -2.43 -1.64; O 0.44 -3.01 0.91; Al -2.38 1.79 -1.14; Al -0.45 3.24 0.43; O -2.49 0.34 -2.13; O 2.62 -1.90 -0.90", "imaginary_wavenumber_cm⁻¹": 175}, "end": {"metals_about_the_emptied_site": "InAlZn2"}, "end_over_the_start_eV": {"r²SCAN": 0.85, "HSE06": 0.8, "DD-PBE0": 0.78, "HISS": 0.72, "HSE06, relaxed": 0.79}, "barrier_eV": {"r²SCAN": 1.45, "HSE06": 1.47, "DD-PBE0": 1.48, "HISS": 1.51, "HSE06, relaxed": 1.47}, "barrier's_range_across_methods": {"eV": 0.06, "percent_of_their_mean": 4}, "zero-point_change_eV": -0.02, "rates": {"100 °C": {"prefactor_THz": 3.3, "log10_of_the_rate_per_second": {"r²SCAN": -7.1, "HSE06": -7.3, "DD-PBE0": -7.4, "HISS": -7.9, "HSE06, relaxed": -7.3}, "range_in_decades": 0.9}, "250 °C": {"prefactor_THz": 3.1, "log10_of_the_rate_per_second": {"r²SCAN": -1.5, "HSE06": -1.7, "DD-PBE0": -1.7, "HISS": -2.1, "HSE06, relaxed": -1.7}, "range_in_decades": 0.6}, "400 °C": {"prefactor_THz": 3.0, "log10_of_the_rate_per_second": {"r²SCAN": 1.6, "HSE06": 1.5, "DD-PBE0": 1.4, "HISS": 1.1, "HSE06, relaxed": 1.5}, "range_in_decades": 0.5}}}]}, {"charge": "0", "start": {"vacant_O_site_in_the_perfect_film": {"its_metals_(and_how_many_O_each_has)": "Al at 1.76 Å (4 O), Zn at 1.91 Å (4 O), In at 2.04 Å (5 O)", "Bader_charge_e": -1.43, "electron's_potential_energy_over_the_mean_at_O_eV": -0.2}, "trapped_electrons": {"of_the_highest_filled_level": "In with 3 O has 26% (and gains 0.75 e), Zn with 3 O has 18% (and gains 0.36 e)", "closest_of_those_metals": "In–Zn at 2.77 Å, against 3.53 in the perfect film"}}, "search": "14 relaxations at neighbouring places, 12 NEBs and 18 saddles", "ionising": "It can give electrons to the conduction band. In r²SCAN the lowest such way found has its top 0.34 eV over the start. That is only an upper bound, and has no rate, since the band lies well over its true edge at this k-point.", "hops": "None with a converged saddle and its electrons trapped all the way was found within about 3.5 eV, which doesn't show that there is none.", "notes": ["The search went on past any minimum in which its electrons stayed on the same two metals, or in the same lone pair of a Sn, Sb or Ge, and counted that as its own site."]}], "note_on_the_runs": "A run of rough relaxations has up to four, with the time of all and the steps of the longest.", "run_times": ["rough r²SCAN relaxations of a search, in our DFT code, 8 runs (153 atoms): 135 to 1,382 s each on 4 vCPUs (AMD EPYC, AMD EPYC 9755, Intel Xeon).", "rough r²SCAN bands, with their saddles and descents, in our DFT code, 36 runs (153 atoms): 233 to 6,209 s each on 4 vCPUs (AMD EPYC, AMD EPYC 9755, Intel Xeon).", "r²SCAN saddle search and single point, in our DFT code, 4 runs (153 atoms): 241 to 462 s each on 8 vCPUs (AMD EPYC 9755).", "single points in HSE06, DD-PBE0, HISS, with the search for lower states, in our DFT code, 6 runs (153 atoms): 35 to 117 s each on one H100.", "HSE06 saddle search and single point, in our DFT code, 3 runs (153 atoms): 24 to 26 s each on one H100.", "r²SCAN relaxation and single point, in our DFT code, 3 runs (153 atoms): 203 to 351 s each on 8 vCPUs (AMD EPYC, AMD EPYC 9755, Intel Xeon).", "HSE06 relaxation and single point, in our DFT code, 3 runs (153 atoms): 20 to 31 s each on one H100.", "the whole cell's rough r²SCAN force constants, by finite differences, in our DFT code, 4 runs (153 atoms): 139 to 150 s each on one H100."]}